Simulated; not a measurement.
{"property": "ideal tensile strength", "host": "C", "host_structure": "diamond-cubic", "load": "tension along [1 0 0]", "hydrostatic_pressure_GPa": -2, "series": ["The ideal strength of diamond-cubic C in tension along [1 0 0], by pressure"], "definition": "The crystal is stretched along [1 0 0], which is z, with its atoms and the other five stresses relaxed. The x axis is along [0 1 0]. The pressure, which is negative in tension, is applied first and kept. Strains are from that state, and stresses are beyond it. The ideal strength is the first peak of the true stress against the engineering strain, along a path that keeps the cell's periodicity and the symmetry that the load leaves. It is an upper bound for a crystal with no defects, and real ones usually fail far below it.", "method": "r²SCAN, PBEsol and RPBE each relaxed the crystal and followed its own path, in VASP 6.6.1 (a patched build), in a cell of 2 atoms with 21,952 k-points and Gaussian smearing of 0.1 eV. All values are from plane waves to 600 eV and the PAW dataset C_GW_new. Stresses were corrected for the basis's Pulay stress. An optimiser of ours relaxed whatever the load's symmetry leaves free, until what was left should change the stress by about 1% or 0.02 GPa, though a point, even the peak, can be some 6% high where the crystal is about to give way. The highest point was then nudged, within that symmetry, and relaxed again more tightly. A fall of under 2% or 0.03 GPa isn't counted as a peak. The peak is the highest calculated point, so its strain can be off by half a step, and its stress can be about 2% low. HSE06 is a single point at r²SCAN's peak, on 512 k-points. Its stress is the slope of its energy along that path, with r²SCAN's change to the finer mesh added, so it only estimates its own peak. The runs had no spin, and at the highest stress a start from parallel moments found no lower state. r²SCAN's path was tested near its highest stress, and further back if it was unstable there. The test took the phonons by finite displacements (Phonopy), at the 16 wavevectors of a supercell of 32 atoms with 125 k-points, and long waves in every direction from the elastic constants under that stress. It misses instabilities at other wavevectors, and any that has healed by that strain. Wavevectors are in the conventional cell's reciprocal vectors. Gaps are those on the k-mesh. There is no spin–orbit coupling, zero-point motion or temperature.", "known_errors": "Values of this sort haven't been checked against measurements. In a sample of cases, a finer k-mesh with less smearing moved most peaks by under 1%, but several metals' by up to 7%. Where a curve pauses, the mesh can also decide whether that pause counts as the first peak, and so change the value severalfold. Single points in a second code, our DFT code, on the same structures gave most peak stresses within 2%, and all over 1 GPa within 6%. Where PBEsol's peak was estimated in the same way as HSE06's, as a test, it missed that functional's own by 1% at the median, but by over 10% in a few cases.", "peak_stress_GPa": {"r2SCAN": 209.5, "PBEsol": 210.2, "RPBE": 191.2, "HSE06": 223.3}, "agreement": "The methods span 32.1 GPa, or 15% of their mean size.", "strain_at_the_peak_percent": {"r2SCAN": 37.5, "PBEsol": 37.5, "RPBE": 37.5}, "how_the_path_ends": {"r2SCAN, PBEsol and RPBE": "The stress passes through a smooth peak."}, "earlier_instability": "In r²SCAN no tested phonon or long wave is clearly unstable at a strain of 30.0%, where the stress is 96% of its highest.", "unstrained_crystal": {"space_group": "Fd-3m (227)", "conventional_cell_to_which_the_indices_refer": {"r2SCAN": {"a_ang": 3.564}, "PBEsol": {"a_ang": 3.56}, "RPBE": {"a_ang": 3.594}}, "structure_r2SCAN": {"cell_ang": [[1.782, 1.782, 0.0], [0.0, 1.782, 1.782], [1.782, 0.0, 1.782]], "atoms_ang": ["C 0.000 0.000 0.000", "C 0.891 0.891 0.891"]}}, "path_r2SCAN": {"columns": ["strain_percent", "stress_GPa", "enthalpy_meV_per_atom", "volume_change_percent", "strain_along_x_percent", "strain_along_y_percent", "the_C–C_bond_that_stretches_most_ang", "gap_eV"], "rows": ["0.0 | 0.0 | 0.0 | 0.0 | 0.0 | 0.0 | 1.543 | 4.35", "1.0 | 10.7 | 1.9 | 0.8 | -0.1 | -0.1 | 1.547 | 4.19", "2.5 | 26.5 | 11.6 | 2.1 | -0.2 | -0.2 | 1.554 | 3.95", "5.0 | 51.7 | 46.0 | 4.3 | -0.3 | -0.3 | 1.566 | 3.57", "7.5 | 75.3 | 101.6 | 6.7 | -0.4 | -0.4 | 1.579 | 3.22", "10.0 | 97.2 | 177.2 | 9.2 | -0.4 | -0.4 | 1.592 | 2.9", "12.5 | 117.5 | 271.2 | 11.7 | -0.4 | -0.4 | 1.606 | 2.59", "15.0 | 135.6 | 382.1 | 14.4 | -0.3 | -0.3 | 1.622 | 2.31", "17.5 | 151.5 | 508.4 | 17.4 | 0.0 | 0.0 | 1.638 | 2.05", "20.0 | 165.5 | 648.6 | 20.5 | 0.2 | 0.2 | 1.655 | 1.81", "22.5 | 177.6 | 801.2 | 23.7 | 0.5 | 0.5 | 1.672 | 1.58", "25.0 | 187.7 | 964.5 | 27.0 | 0.8 | 0.8 | 1.689 | 1.37", "27.5 | 195.8 | 1137.3 | 30.5 | 1.2 | 1.2 | 1.708 | 1.18", "30.0 | 202.0 | 1317.8 | 34.2 | 1.6 | 1.6 | 1.726 | 1.0", "32.5 | 206.4 | 1504.8 | 38.1 | 2.1 | 2.1 | 1.746 | 0.73", "35.0 | 208.9 | 1696.8 | 42.1 | 2.6 | 2.6 | 1.766 | 0.35", "37.5 | 209.5 | 1892.3 | 46.2 | 3.1 | 3.1 | 1.786 | 0.0", "40.0 | 207.3 | 2089.3 | 50.6 | 3.7 | 3.7 | 1.807 | 0.0", "42.5 | 203.4 | 2285.4 | 54.7 | 4.2 | 4.2 | 1.826 | 0.0"]}, "tests_of_stability_r2SCAN": {"columns": ["strain_percent", "lowest_phonon", "stiffness_of_the_softest_long_wave_GPa"], "rows": ["30.0 | 8.47 THz at q = (0, 1, 0) | 18.7"]}, "path_PBEsol_strain_percent_and_stress_GPa": "0.0 0.02; 1.0 10.3; 2.5 25.3; 5.0 49.5; 7.5 72.4; 10.0 93.8; 12.5 113.6; 15.0 131.6; 17.5 147.8; 20.0 161.9; 22.5 174.2; 25.0 184.8; 27.5 193.5; 30.0 200.4; 32.5 205.5; 35.0 208.9; 37.5 210.2; 40.0 208.3; 42.5 205.2", "path_RPBE_strain_percent_and_stress_GPa": "0.0 0.01; 1.0 9.9; 2.5 24.4; 5.0 47.6; 7.5 69.4; 10.0 89.6; 12.5 108.2; 15.0 124.9; 17.5 139.7; 20.0 152.4; 22.5 163.3; 25.0 172.5; 27.5 179.8; 30.0 185.3; 32.5 189.0; 35.0 191.0; 37.5 191.2; 40.0 188.6; 42.5 184.6", "at_the_highest_stress_r2SCAN": {"space_group": "I4_1/amd (141)", "stresses_xx_yy_zz_yz_xz_xy_GPa_tension_positive": [-0.03, -0.03, 209.5, 0.0, 0.0, 0.0], "bonds_in_the_cell_with_their_lengths_unstrained_and_here_ang": ["4 C–C: 1.54 to 1.79"], "structure": {"cell_ang": [[1.838, 1.838, 0.0], [0.0, 1.838, 2.45], [1.838, 0.0, 2.45]], "atoms_ang": ["C 0.000 0.000 0.000", "C 0.919 0.919 1.225"]}}, "gaps_there_on_HSE06's_mesh_eV": {"HSE06": 0.91, "r2SCAN": 0.0}, "run_times": ["r²SCAN relaxation of the crystal, in VASP, 2 runs (2 atoms): 29 to 60 s each on 16 vCPUs (AMD EPYC).", "r²SCAN relaxations along the path, in VASP (2 atoms): 637 s on 16 vCPUs (AMD EPYC).", "r²SCAN single point at the peak, and a trial of moments, in VASP (2 atoms): 111 s on 16 vCPUs (AMD EPYC).", "HSE06 single point at the peak, in VASP (2 atoms): 92 s on 32 vCPUs (Intel Xeon).", "r²SCAN single point at the peak, in VASP (2 atoms): 14 s on 16 vCPUs (AMD EPYC).", "r²SCAN phonons and stiffness of the unstrained crystal, in VASP (32 atoms): 606 s on 32 vCPUs (AMD EPYC).", "r²SCAN phonons and stiffness of the strained crystal, in VASP (32 atoms): 540 s on 32 vCPUs (AMD EPYC).", "PBEsol relaxation of the crystal, in VASP (2 atoms): 13 s on 16 vCPUs (AMD EPYC).", "PBEsol relaxations along the path, in VASP (2 atoms): 433 s on 16 vCPUs (AMD EPYC).", "RPBE relaxation of the crystal, in VASP (2 atoms): 19 s on 16 vCPUs (AMD EPYC).", "RPBE relaxations along the path, in VASP (2 atoms): 298 s on 16 vCPUs (AMD EPYC)."]}